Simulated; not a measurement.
{"property": "nucleation of a metal on a surface: a small cluster, flat against heaped", "metal": "Al", "atoms": 6, "substrate": "Al(111)", "series": ["Al clusters on Al(111), by the number of atoms", "Clusters of 6 atoms on Al(111), by the metal", "Clusters of 6 Al atoms, by the substrate"], "slab": "The slab was cut from the bulk crystal, and its lowest 32 atoms are held. Its cell has 64 atoms.", "method": "Plane-wave PAW DFT, with a dipole correction, a 3×3 k-mesh and 0.15 eV of Gaussian smearing, from which the energies are extrapolated to none. r²SCAN+rVV10 (cutoff 450 eV) chose the structures. RPBE (420 eV) and PBEsol (420 eV) relaxed those again wherever they give a value, with no wider search. Each of these has its own lattice constant. In the DFT code each final energy had a search for lower electronic states with collinear spins, which doesn't try every magnetic order. There is no spin–orbit, zero-point or thermal term, and no vibrations were calculated. The free atom is in each method's lowest state, which needn't be the real atom's.", "search": "The learned potentials PET-MAD-S v1.6.0 and PET-OMat-S v1.0.0 (with D3) relaxed 240 random, grown and altered starts, and any that split or came within 4.3 Å of its periodic image was dropped. r²SCAN+rVV10 at 450 eV on a 2×2 k-mesh shifted off Γ began to relax 20 of their low structures, and went on with 7, of which 3 had the full settings. A potential also chose some of the relaxations' steps, but every structure here ends on DFT's own forces (at most 0.06 eV/Å, or 0.08 in the other relaxed methods).", "definitions": "A cluster is heaped if an atom sits on top of others, or stands over 1.2 Å above one and clearly further from the slab, so an upright one counts. Any other is called flat, and can be tilted, puckered or even three-dimensional. Either may be a saddle. One under which a bond of the slab has parted counts apart, as reacted. Reactions, alloying and defects weren't searched for. But for their difference, the energies are of the lower of flat and heaped, and a positive binding is a gain.", "known_errors": "This method missed our own marks against measurements. In r²SCAN+rVV10, dimers' binding on metals had a median error of 47% (0.09 eV; always guessing the measured median gives 34%), too strong in 6 of 14, with the right sign in 10 of 11 changes over 0.1 eV. Lone atoms' binding, nearly all on metals, had a median error of 26% (0.53 eV; always guessing the measured median gives 15%), too strong in 21 of 26, with the right sign in 48 of 62 changes over 0.1 eV. Whether the flat cluster of six is the lower gave the observed wetting in 50 of 59 pairs, and wrongly said 'wets' in 9 and 'does not wet' in 0, while guessing that metals alone are wetted gets 50. No nitride, silica or passivated face was among these. A search of twice the effort from another seed, on 25 random pairs of this sort, ended over 0.1 eV lower for 8 of 129 structures and as much higher for 1 (by at most 1.2 eV, or 11% of that one's binding against free atoms). It found 6 forms that the first hadn't, and missed 3. With a denser mesh (and a metal one layer thicker) or a wider sheet, the binding per atom of 12 clusters of four against free atoms moved by at most 0.09 eV (2%). Heaped less flat moved by at most 0.11 eV (10% of its mean size), but for one case whose new search missed the lowest heap, by 2.0 eV.", "doubts": ["Some of these results are doubtful; see the notes after them."], "energies_eV": {"heaped less flat, for the whole cluster (positive if flat is lower)": {"r²SCAN+rVV10": 0.57, "RPBE": 0.44, "PBEsol": 0.44}, "binding per atom, against lone adatoms": {"r²SCAN+rVV10": 0.52, "RPBE": 0.44, "PBEsol": 0.5}, "binding of the last atom, against a lone adatom": {"r²SCAN+rVV10": 0.72, "RPBE": 0.59, "PBEsol": 0.66}, "energy per atom over the bulk metal": {"r²SCAN+rVV10": 0.35, "RPBE": 0.27, "PBEsol": 0.34}, "binding per atom, against free atoms": {"r²SCAN+rVV10": 3.39, "RPBE": 2.89, "PBEsol": 3.47}, "binding against two clusters, of 4 and 2 atoms": {"r²SCAN+rVV10": 1.03, "RPBE": 0.82, "PBEsol": 0.92}, "binding against two clusters, of 3 and 3 atoms": {"r²SCAN+rVV10": 0.98, "RPBE": 0.77, "PBEsol": 0.9}}, "agreement_on_the_sign": {"heaped less flat, for the whole cluster (positive if flat is lower)": "all 3 methods agree", "binding per atom, against lone adatoms": "all 3 methods agree"}, "structures_in_r²SCAN+rVV10": {"surface_cell_ang": [[11.28, 0.0], [5.64, 9.77]], "flat": {"shape": "planar", "raised_atoms": 0, "distances_between_neighbours_ang": [2.68, 2.68, 2.68, 2.68, 2.68, 2.68, 2.8, 2.8, 2.8], "each_atom's_nearest_in_the_slab_ang": ["Al 2.74, Al 2.74, Al 2.78", "Al 2.74, Al 2.74, Al 2.78", "Al 2.74, Al 2.74, Al 2.78", "Al 2.72, Al 2.75, Al 2.75", "Al 2.72, Al 2.75, Al 2.75", "Al 2.72, Al 2.75, Al 2.75"], "heights_over_the_clean_slab's_highest_atom_but_H_ang": [2.16, 2.16, 2.16, 2.2, 2.21, 2.21], "largest_move_of_a_slab_atom_but_H_ang": 0.16, "atoms'_Hirshfeld_moments_muB": [0.0, 0.0, 0.0, 0.0, 0.0, 0.0], "moment_of_the_cell_muB": 0.0, "work_function_eV": 4.21, "binding_within_the_cluster_lifted_off_and_frozen_eV": 11.0, "binding_of_that_frozen_cluster_to_the_slab_eV": 9.35, "distance_to_its_periodic_image_ang": 5.9, "atoms_from_its_middle_ang": ["Al -1.40 0.81 -0.02", "Al 1.40 0.81 -0.02", "Al 0.00 -1.62 -0.02", "Al -2.68 -1.55 0.02", "Al 2.68 -1.55 0.02", "Al 0.00 3.09 0.02"], "nearest_slab_atoms_ang": ["Al -4.23 -2.44 -2.03", "Al 4.23 -2.44 -2.02", "Al 0.00 4.88 -2.02", "Al -1.39 -2.49 -2.21", "Al -2.85 0.04 -2.21", "Al 1.46 2.45 -2.21", "Al 2.86 0.04 -2.21", "Al -1.46 2.45 -2.21", "Al 1.39 -2.49 -2.21", "Al 0.00 0.00 -2.29"]}, "heaped": {"shape": "three-dimensional", "raised_atoms": 1, "distances_between_neighbours_ang": [2.61, 2.61, 2.61, 2.72, 2.72, 2.75, 2.75, 2.84, 2.84, 2.91], "each_atom's_nearest_in_the_slab_ang": ["Al 2.67, Al 2.73, Al 2.80", "Al 3.22", "Al 2.61, Al 2.77, Al 2.78", "Al 2.67, Al 2.73, Al 2.80", "Al 2.61, Al 2.77, Al 2.78", "Al 2.65, Al 2.73, Al 2.73"], "heights_over_the_clean_slab's_highest_atom_but_H_ang": [2.11, 3.26, 2.18, 2.11, 2.18, 2.03], "largest_move_of_a_slab_atom_but_H_ang": 0.22, "atoms'_Hirshfeld_moments_muB": [0.0, 0.0, 0.0, 0.0, 0.0, 0.0], "moment_of_the_cell_muB": 0.0, "work_function_eV": 4.15, "binding_within_the_cluster_lifted_off_and_frozen_eV": 11.27, "binding_of_that_frozen_cluster_to_the_slab_eV": 8.52, "distance_to_its_periodic_image_ang": 6.6, "atoms_from_its_middle_ang": ["Al -0.55 2.40 -0.20", "Al 0.00 0.00 0.95", "Al -0.90 -2.20 -0.13", "Al 1.80 -1.68 -0.20", "Al -2.35 0.32 -0.13", "Al 2.00 1.15 -0.28"], "nearest_slab_atoms_ang": ["Al -2.22 -2.92 -2.27", "Al -3.64 -0.46 -2.27", "Al 3.55 2.05 -2.23", "Al 2.14 -0.40 -2.52", "Al 0.72 2.05 -2.52", "Al -2.21 2.02 -2.33", "Al 0.64 -2.92 -2.33", "Al -0.63 -0.37 -2.19", "Al -0.74 4.43 -2.12", "Al 3.46 -2.86 -2.12"]}}, "lone_adatom": {"binding_against_the_free_atom_eV": {"r²SCAN+rVV10": 2.87, "RPBE": 2.45, "PBEsol": 2.97}, "in_r²SCAN+rVV10": {"each_atom's_nearest_in_the_slab_ang": ["Al 2.64, Al 2.64, Al 2.64"], "heights_over_the_clean_slab's_highest_atom_but_H_ang": [1.97], "largest_move_of_a_slab_atom_but_H_ang": 0.1, "atoms'_Hirshfeld_moments_muB": [0.0], "moment_of_the_cell_muB": 0.0, "work_function_eV": 4.2}}, "free_atom's_unpaired_electrons": {"r²SCAN+rVV10": 1.0, "RPBE": 1.0, "PBEsol": 1.0}, "bulk_metal_cohesive_energy_eV": {"r²SCAN+rVV10": 3.74, "RPBE": 3.16, "PBEsol": 3.81}, "clean_slab_in_r²SCAN+rVV10": {"work_function_eV": 4.14}, "other_runs": "Those of the lone adatom, the clean slab and the other references are in this pair's record of two atoms, and each smaller cluster's in its own.", "notes_on_the_results": {"doubts": ["With 6 Al a learned potential gave a lower structure that came too near its periodic image, such as an endless chain, so a larger cell may hold a lower and longer shape."]}, "run_times": ["search for a cluster's structures on the learned potential PET-MAD-S v1.6.0 (70 atoms): 349 s on 8 vCPUs (Intel Xeon).", "search for a cluster's structures on the learned potential PET-OMat-S v1.0.0 (70 atoms): 215 s on 8 vCPUs (Intel Xeon).", "r²SCAN+rVV10 points of a first look at a cluster (first steps chosen on PET-MAD-S v1.6.0, corrected to them), in the DFT code, 12 runs (70 atoms): 35 to 92 s each on 8 vCPUs (AMD EPYC, AMD EPYC 9755, Intel Xeon).", "r²SCAN+rVV10 points of a first look at a cluster (first steps chosen on PET-OMat-S v1.0.0, corrected to them), in the DFT code, 8 runs (70 atoms): 32 to 113 s each on 8 vCPUs (AMD EPYC, AMD EPYC 9755, Intel Xeon).", "r²SCAN+rVV10 points that relax a cluster (first steps chosen on PET-OMat-S v1.0.0, corrected to them), in the DFT code (70 atoms): 94 s on 8 vCPUs (Intel Xeon).", "r²SCAN+rVV10 points that relax a cluster (first steps chosen on PET-MAD-S v1.6.0, corrected to them), in the DFT code (70 atoms): 68 s on 8 vCPUs (AMD EPYC).", "r²SCAN+rVV10 points that relax a cluster, with the search for lower states (first steps chosen on PET-OMat-S v1.0.0, corrected to them), in the DFT code, 2 runs (70 atoms): 136 to 439 s each on 16 vCPUs (Intel Xeon).", "r²SCAN+rVV10 points that relax a cluster, with the search for lower states (first steps chosen on PET-MAD-S v1.6.0, corrected to them), in the DFT code (70 atoms): 148 s on 16 vCPUs (AMD EPYC).", "RPBE points that relax a cluster, with the search for lower states (first steps chosen on PET-OMat-S v1.0.0, corrected to them), in the DFT code (70 atoms): 83 s on 16 vCPUs (Intel Xeon).", "PBEsol points that relax a cluster, with the search for lower states (first steps chosen on PET-OMat-S v1.0.0, corrected to them), in the DFT code (70 atoms): 143 s on 16 vCPUs (Intel Xeon).", "r²SCAN+rVV10 single points of a cluster lifted off its slab, with the search for lower states, in the DFT code, 2 runs (6 atoms): 92 to 220 s each on 8 vCPUs (AMD EPYC, Intel Xeon).", "RPBE points that relax a cluster, with the search for lower states (first steps chosen on PET-MAD-S v1.6.0, corrected to them), in the DFT code (70 atoms): 200 s on 16 vCPUs (Intel Xeon).", "PBEsol points that relax a cluster, with the search for lower states (first steps chosen on PET-MAD-S v1.6.0, corrected to them), in the DFT code (70 atoms): 117 s on 16 vCPUs (Intel Xeon)."]}